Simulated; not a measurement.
{"material": "amorphous Si₉₂Ti₈ oxynitride with 33% N", "family": "silicate, aluminate and oxynitride glasses", "design": {"Al": 0, "Mg": 0, "Sr": 0, "La": 0, "Y": 0, "Sc": 0, "Ta": 0, "Ti": 8, "nitrogen": 33}, "nominal_atomic_percent": {"Si": 33.86, "Ti": 2.94, "O": 42.34, "N": 20.85}, "method": "One small cell of this glass, which a learned potential quenched from the melt. r²SCAN in the DFT code relaxed the atoms without spin, in a cell whose volume the potential had set, and HSE06 was run on the result. A gap lies between a cell's highest filled and lowest empty levels at Γ, so tail and defect states count. The formation energy is from the elements' crystals and O₂ and N₂ molecules, with no correction. The quench is many orders of magnitude faster than any real melt's, and the glass has no hydrogen or pores, so a deposited film may be denser or lighter. This composition may crystallise, unmix or lose nitrogen when it is really melted.", "check_against_measurements": "None of these values has been checked against measurements.", "atoms_in_the_cell": {"N": 16, "O": 34, "Si": 27, "Ti": 2}, "shows_crystalline_order": false, "formation_energy_ev_per_atom": -2.246, "r2scan_gap_ev": 2.106, "hse06_gap_ev": 3.251, "relaxation": {"converged": true, "steps": 7, "energy_change_ev": -0.135, "largest_force_left_ev_per_angstrom": 0.032}, "structure_from_the_learned_potential": {"cubic_cell_side_angstrom": 10.099, "positions_angstrom": {"N": [[8.826, 0.768, 4.582], [7.428, 7.064, 0.768], [5.688, 2.264, 3.147], [0.931, 0.421, 2.843], [9.951, 8.651, 8.375], [8.382, 1.865, 2.054], [8.648, 8.224, 5.753], [1.08, 6.764, 6.845], [3.741, 0.445, 3.819], [2.718, 2.625, 2.555], [8.625, 0.401, 7.329], [4.47, 0.678, 9.162], [7.696, 3.662, 4.082], [0.916, 7.724, 4.177], [0.265, 3.235, 3.645], [10.032, 8.376, 1.296]], "O": [[3.757, 6.72, 4.192], [1.805, 1.036, 8.204], [3.107, 0.116, 1.211], [6.266, 6.364, 3.099], [6.845, 1.899, 9.817], [9.512, 1.465, 9.83], [5.476, 4.987, 5.24], [5.538, 10.045, 1.815], [2.388, 7.983, 2.313], [7.142, 2.364, 6.353], [5.05, 3.478, 8.46], [4.435, 2.395, 5.576], [7.805, 9.7, 0.529], [6.374, 9.862, 4.441], [1.373, 6.634, 9.583], [8.048, 8.602, 3.021], [8.834, 5.601, 2.625], [3.408, 4.996, 9.937], [5.669, 6.049, 8.952], [4.664, 2.747, 0.769], [5.109, 8.354, 10.041], [4.437, 4.61, 2.804], [1.761, 4.285, 5.759], [9.758, 2.657, 6.243], [6.961, 4.26, 1.545], [1.838, 5.333, 3.137], [1.119, 4.247, 0.94], [1.351, 4.421, 8.352], [9.492, 5.598, 5.145], [3.528, 5.464, 7.39], [7.223, 8.109, 8.261], [2.588, 8.689, 8.466], [1.904, 1.689, 5.307], [3.636, 0.105, 6.578]], "Si": [[5.273, 2.203, 9.474], [9.647, 1.443, 3.212], [8.535, 1.558, 6.115], [4.357, 3.099, 2.288], [10.061, 7.132, 5.473], [3.441, 1.147, 5.36], [4.548, 9.773, 0.521], [1.541, 3.889, 2.483], [1.779, 5.075, 9.791], [8.495, 8.772, 7.436], [1.929, 5.253, 7.048], [2.279, 6.864, 3.499], [2.576, 0.866, 2.572], [4.456, 5.006, 8.67], [0.871, 8.689, 2.589], [8.415, 8.422, 1.393], [6.368, 7.426, 9.516], [4.993, 5.716, 3.874], [1.249, 7.702, 8.34], [9.05, 4.634, 3.928], [0.956, 2.97, 5.344], [5.392, 0.495, 3.341], [7.206, 3.002, 2.606], [3.156, 0.11, 8.133], [7.329, 5.831, 1.961], [7.981, 9.322, 4.464], [8.101, 1.193, 0.483]], "Ti": [[0.075, 0.465, 8.493], [6.042, 3.243, 5.215]]}}, "structure_relaxed_by_dft": {"cubic_cell_side_angstrom": 10.099, "positions_angstrom": {"N": [[8.819, 0.784, 4.579], [7.416, 7.06, 0.771], [5.704, 2.267, 3.17], [0.918, 0.399, 2.817], [9.971, 8.714, 8.344], [8.382, 1.841, 2.037], [8.662, 8.242, 5.762], [1.062, 6.766, 6.864], [3.732, 0.432, 3.802], [2.721, 2.629, 2.537], [8.588, 0.422, 7.319], [4.463, 0.685, 9.167], [7.685, 3.667, 4.06], [0.916, 7.706, 4.168], [0.268, 3.241, 3.654], [10.028, 8.29, 1.308]], "O": [[3.787, 6.731, 4.192], [1.824, 1.061, 8.176], [3.09, 0.114, 1.196], [6.286, 6.337, 3.1], [6.855, 1.885, 9.804], [9.533, 1.414, 9.836], [5.49, 4.969, 5.232], [5.534, 10.079, 1.806], [2.4, 7.962, 2.308], [7.13, 2.395, 6.346], [5.042, 3.487, 8.495], [4.436, 2.391, 5.546], [7.804, 9.677, 0.535], [6.38, 9.867, 4.435], [1.405, 6.657, 9.569], [8.077, 8.631, 3.024], [8.831, 5.583, 2.612], [3.389, 4.991, 9.97], [5.65, 6.057, 8.968], [4.679, 2.729, 0.79], [5.092, 8.354, 10.059], [4.445, 4.619, 2.791], [1.761, 4.27, 5.805], [9.767, 2.654, 6.266], [6.938, 4.244, 1.527], [1.877, 5.329, 3.17], [1.097, 4.288, 0.976], [1.33, 4.417, 8.391], [9.484, 5.596, 5.139], [3.501, 5.46, 7.428], [7.221, 8.122, 8.279], [2.601, 8.703, 8.453], [1.896, 1.672, 5.314], [3.649, 0.111, 6.566]], "Si": [[5.277, 2.2, 9.48], [9.646, 1.431, 3.197], [8.517, 1.583, 6.104], [4.366, 3.098, 2.303], [10.064, 7.135, 5.476], [3.441, 1.142, 5.345], [4.541, 9.78, 0.525], [1.552, 3.901, 2.499], [1.761, 5.094, 9.816], [8.487, 8.795, 7.445], [1.903, 5.25, 7.09], [2.304, 6.878, 3.521], [2.556, 0.868, 2.557], [4.434, 5.013, 8.705], [0.875, 8.639, 2.569], [8.417, 8.404, 1.39], [6.358, 7.432, 9.526], [5.009, 5.71, 3.874], [1.255, 7.73, 8.345], [9.03, 4.643, 3.928], [0.959, 2.966, 5.345], [5.392, 0.487, 3.34], [7.225, 2.994, 2.585], [3.159, 0.122, 8.116], [7.331, 5.807, 1.941], [7.986, 9.325, 4.462], [8.111, 1.162, 0.458]], "Ti": [[0.087, 0.516, 8.422], [6.038, 3.223, 5.164]]}}, "run_times": ["a learned potential's quench at 7 K/ps in LAMMPS, 4 melts to a run, 4 runs (402 atoms): 4,120 to 4,490 s each on 4 vCPUs (AMD EPYC).", "a learned potential's quench of 6 small cells in LAMMPS (79 atoms): 204 s on 4 vCPUs (AMD EPYC).", "r²SCAN relaxation, 6 runs (76 to 84 atoms): 25 to 81 s each on 16 vCPUs (Intel Xeon).", "r²SCAN single point, 6 runs (76 to 84 atoms): 7 to 16 s each on 16 vCPUs (Intel Xeon).", "HSE06 single point, 6 runs (76 to 84 atoms): 16 to 55 s each on 16 vCPUs (Intel Xeon)."]}